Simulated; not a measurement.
{"material": "R-3m PtCoO₂(01-12) on Cmcm CaSO₄(100)", "family": "metals on semiconductors and insulators", "design": {"substrate": "CaSO4", "film": "PtCoO2", "fit": 1}, "method": "One abrupt interface between two stoichiometric slabs in vacuum, at 0 K, with the film strained to the substrate. Indices are on the axes of each space group's standard setting. Each crystal was relaxed beforehand in r²SCAN+rVV10 in VASP. The learned potential PET-MAD ranked its faces and endings, and with D3 chose the arrangement, and but for magnetic metals and some other magnets set the film's thinning and inner displacements and each slab's far face, which DFT holds as they are. r²SCAN+rVV10 in our DFT code (PAW, 480 eV, dipole correction) relaxed up to 6 Å on each side of the interface, and the same atoms of each slab alone, for up to three pairs of endings. The values are those of the pair with the highest work of separation less the cost of its two cuts, which is the potential's less what the bare slabs gain in DFT. Band edges are those of the unstrained bulk crystals in HSE06, plus any spin–orbit shift from r²SCAN in VASP, lined up by the atoms' potentials in each slab's middle, and followed to the interface along any field there.", "check_against_measurements": {"summary": "The barriers were compared with published measurements on 249 pairs, whatever face was measured and with a pair's two barriers related by its measured gap, and were 0.45 eV off for electrons and 0.53 for holes (root mean square), with the largest misses on wide gaps. Their differences between two substrates under one metal beat predicting none, though for electrons only narrowly without the gaps of over 5 eV, but those between two metals on one substrate didn't: they were 0.44 eV off against 0.38, though 70% of those measured at 0.2 eV or more had the right sign. The works were compared with those of 62 pairs, mostly from liquid drops on ceramics or glass and then raised by 28% (the median by which the solid metals' calculated surface energies exceed their liquids' measured surface tensions), and were 0.76 J/m² too high on average, most of all on nitrides, SiC and diamond, and their differences were worse than predicting none (1.04 against 0.54 J/m²). The dipole is unchecked. Where two metals' barriers were calculated to differ by 0.65 eV or more, the measured difference was typically a third of that, so a ranking of metals is the calculation's, and may not hold in real contacts. The 25 electron barriers that were calculated at 0.6 eV or less, with 1.5 eV or more for holes, were 0.5 eV too low on average. About a fifth of the library was added after this comparison: most of its magnets, ordered alloys and semimetals, every crystal of over 24 atoms, and those with Pr, Nd or a noble gas. Eleven electron barriers with those metals, seven of them Cr's, were then 0.77 eV off, or 0.43 without Cr on BN, which was 2.2 eV too low. Three more were stopped unfinished.", "properties": {"electron barrier": {"bar": "missed, with an error in a change of substrate of 0.63 eV, against a bar of 0.40 and 1.31 for predicting no change", "least_change_taken_as_resolved": "0.65 eV"}, "hole barrier": {"bar": "missed, with an error in a change of substrate of 0.80 eV, against a bar of 0.40 and 1.71 for predicting no change", "least_change_taken_as_resolved": "0.8 eV"}}, "failed": {"a barrier's change between two metals on one substrate": "an error of 0.44 eV, against a bar of 0.40 and 0.38 for predicting no change", "work of separation": "an error in a change of 1.04 J/m², against a bar of 0.45 and 0.54 for predicting no change"}}, "warnings": ["Nothing tests how far the two crystals would react in time, or whether this interface could be grown. Other faces, endings or oxygen contents can give very different values."], "caution": "Some of these results are doubtful; see the notes after them.", "substrate": {"formula": "CaSO4", "space_group": "Cmcm", "lattice_lengths_A": [6.945, 6.18, 6.971], "face": "(100)", "cells_in_the_ending": 1, "outer_planes_before_relaxing": "O₂, Ca₂S₂O₄ at 1.2 Å, O₂ at 2.4 Å", "on_the_relaxed_bare_face": "each element's outermost atom lies at a depth of 0.0 Å for O, 1.1 Å for S and 1.2 Å for Ca", "hse06_gap_eV": 8.22, "r2scan_rvv10_gap_without_spin_orbit_coupling_eV": 6.95, "spin_orbit_coupling_included": false, "bare_ionisation_energy_eV": 8.86, "bare_electron_affinity_eV": 0.64}, "film": {"formula": "PtCoO2", "space_group": "R-3m", "lattice_lengths_A": [2.815, 2.815, 17.819], "face": "(01-12)", "cells_in_the_ending": 1, "outer_planes_before_relaxing": "O, PtCo at 0.5 Å, O at 1.1 Å, O at 2.4 Å", "on_the_relaxed_bare_face": "each element's outermost atom lies at a depth of 0.0 Å for O, 0.5 Å for Co and 0.6 Å for Pt", "note": "The lattice lengths are the unstrained crystal's, and the bare levels the strained film's.", "bare_work_function_eV": 4.97}, "fit": "5 cells of PtCoO₂(01-12) on 2 of CaSO₄(100), with [01-1-1] along [010], in 86.2 Å² and 244 atoms; the film is strained by +0.4% and −0.9% in the plane and +0.4% along its normal", "values": {"electron_barrier_eV": 4.41, "hole_barrier_eV": 3.81, "work_of_separation_J_per_m2": 0.94, "shortest_distance_across_A": 2.0, "interface_dipole_eV": -0.07}, "standard_errors": {}, "definitions": {"electron_barrier_eV": "The substrate's conduction edge less the Fermi level.", "hole_barrier_eV": "The Fermi level less the substrate's valence edge.", "work_of_separation_J_per_m2": "The energy to part the interface into two relaxed slabs, with the film still strained.", "shortest_distance_across_A": "The shortest distance between an atom of the substrate and one of the film.", "interface_dipole_eV": "How far joining raises the film's levels against the substrate's, from where a common vacuum level puts them."}, "search": ["the learned potential PET-MAD, with D3's dispersion, relaxed 32 placings, and has a work of separation of 1.00 J/m² for this one", "CaSO₄ ends, before relaxing and in one cell of its face, in O₂, Ca₂S₂O₄ at 1.2 Å, O₂ at 2.4 Å", "PtCoO₂ ends, before relaxing and in one cell of its face, in O, PtCo at 0.5 Å, O at 1.1 Å, O at 2.4 Å"], "other_endings": [], "bonding": "shortest distance across 2.00 Å (Co–O, the film's atom first); contacts within 1.17 times their covalent radii and 0.7 Å of both atoms' shortest: Co–O 4.6 per nm² at 2.00–2.17 Å, O–Ca 2.3 per nm² at 2.50–2.53 Å, Pt–Ca 3.5 per nm² at 3.17–3.57 Å", "structure": {"cell_A": [[6.18, 0.0, 0.0], [0.0, 13.942, 0.0], [0.0, 0.0, 44.8]], "symbols": "O O Ca Ca S S O O O O O O O O Ca Ca S S O O O O O O O O Ca Ca S S O O O O O O O O Ca Ca S S O O O O O O O O Ca Ca S S O O O O O O O O Ca Ca S S O O O O O O O O Ca Ca S S O O O O O O O O Ca Ca S S O O O O O O O O Ca Ca S S O O O O O O O O Ca Ca S S O O O O O O O O Ca Ca S S O O O O O O O O Ca Ca S S O O O O O O O Co Pt O O Co Pt O O Co Pt O O Co Pt O O Co Pt O O Co Pt O O Co Pt O O Co Pt O O Co Pt O O Co Pt O O Co Pt O O Co Pt O O Co Pt O O Co Pt O O Co Pt O O Co Pt O O Co Pt O O Co Pt O O Co Pt O O Co Pt O O Co Pt O O Co Pt O O Co Pt O O Co Pt O O Co Pt O", "substrate_atoms": 144, "positions_from_the_learned_potential_A": [[0.05, 5.23, 6.69], [6.13, 1.75, 6.69], [4.07, 1.74, 7.93], [2.11, 5.23, 7.93], [0.93, 1.75, 7.76], [5.25, 5.23, 7.76], [4.33, 4.06, 7.7], [1.85, 2.92, 7.7], [1.85, 0.57, 7.69], [4.33, 6.4, 7.7], [0.19, 1.74, 9.05], [6.0, 5.23, 9.05], [3.03, 5.23, 10.14], [3.15, 1.74, 10.14], [0.92, 1.74, 11.31], [5.26, 5.23, 11.32], [4.03, 1.74, 11.33], [2.15, 5.23, 11.33], [1.27, 4.05, 11.32], [4.91, 2.93, 11.32], [4.91, 0.56, 11.32], [1.27, 6.41, 11.32], [3.16, 1.74, 12.52], [3.02, 5.23, 12.52], [6.11, 5.23, 13.62], [0.07, 1.74, 13.62], [4.01, 1.74, 14.81], [2.17, 5.23, 14.81], [0.94, 1.74, 14.81], [5.24, 5.23, 14.81], [4.36, 4.05, 14.81], [1.82, 2.92, 14.81], [1.82, 0.56, 14.81], [4.36, 6.41, 14.81], [0.07, 1.74, 16.0], [6.11, 5.23, 16.0], [3.02, 5.23, 17.09], [3.16, 1.74, 17.09], [0.92, 1.74, 18.28], [5.26, 5.23, 18.28], [4.03, 1.74, 18.28], [2.15, 5.23, 18.28], [1.27, 4.05, 18.28], [4.91, 2.92, 18.28], [4.91, 0.56, 18.28], [1.27, 6.41, 18.28], [3.16, 1.74, 19.47], [3.02, 5.23, 19.47], [6.11, 5.23, 20.56], [0.07, 1.74, 20.56], [4.02, 1.75, 21.69], [2.18, 5.23, 21.71], [0.95, 1.73, 21.75], [5.27, 5.22, 21.78], [4.38, 4.04, 21.79], [1.82, 2.92, 21.77], [1.85, 0.56, 21.72], [4.38, 6.41, 21.8], [0.09, 1.68, 22.95], [6.15, 5.21, 22.97], [2.94, 5.19, 24.04], [3.15, 1.8, 24.02], [0.96, 1.76, 25.18], [5.32, 5.26, 25.35], [4.06, 1.87, 25.17], [2.18, 5.29, 25.29], [1.31, 4.1, 25.49], [5.05, 2.95, 25.04], [4.82, 0.61, 25.28], [1.26, 6.45, 25.3], [3.17, 2.16, 26.34], [3.19, 5.43, 26.35], [0.05, 12.2, 6.69], [6.13, 8.72, 6.69], [4.07, 8.72, 7.93], [2.11, 12.2, 7.93], [0.93, 8.72, 7.76], [5.25, 12.2, 7.76], [4.33, 11.03, 7.7], [1.85, 9.89, 7.7], [1.85, 7.55, 7.69], [4.33, 13.37, 7.7], [0.19, 8.72, 9.05], [6.0, 12.2, 9.05], [3.03, 12.2, 10.14], [3.15, 8.71, 10.14], [0.92, 8.71, 11.31], [5.26, 12.2, 11.32], [4.03, 8.71, 11.33], [2.15, 12.2, 11.33], [1.27, 11.02, 11.32], [4.91, 9.9, 11.32], [4.91, 7.53, 11.32], [1.27, 13.38, 11.32], [3.16, 8.71, 12.52], [3.02, 12.2, 12.52], [6.11, 12.2, 13.62], [0.07, 8.71, 13.62], [4.01, 8.71, 14.81], [2.17, 12.2, 14.81], [0.94, 8.71, 14.81], [5.24, 12.2, 14.81], [4.36, 11.02, 14.81], [1.82, 9.89, 14.81], [1.82, 7.53, 14.81], [4.36, 13.38, 14.81], [0.07, 8.71, 16.0], [6.11, 12.2, 16.0], [3.02, 12.2, 17.09], [3.16, 8.71, 17.09], [0.92, 8.71, 18.28], [5.26, 12.2, 18.28], [4.03, 8.71, 18.28], [2.15, 12.2, 18.28], [1.27, 11.02, 18.28], [4.91, 9.89, 18.28], [4.91, 7.53, 18.28], [1.27, 13.38, 18.28], [3.16, 8.71, 19.47], [3.02, 12.2, 19.47], [6.11, 12.2, 20.56], [0.07, 8.71, 20.56], [4.02, 8.71, 21.7], [2.18, 12.2, 21.7], [0.95, 8.72, 21.74], [5.26, 12.22, 21.77], [4.39, 11.02, 21.82], [1.84, 9.9, 21.73], [1.83, 7.53, 21.74], [4.36, 13.39, 21.77], [0.09, 8.73, 22.94], [6.15, 12.26, 22.96], [2.94, 12.23, 24.03], [3.04, 8.71, 24.0], [0.86, 8.71, 25.2], [5.24, 12.22, 25.23], [3.99, 8.69, 25.11], [2.16, 12.1, 25.28], [1.17, 11.01, 25.21], [4.85, 9.88, 25.09], [4.9, 7.53, 25.02], [1.38, 13.35, 25.54], [3.14, 8.6, 26.34], [3.15, 11.82, 26.34], [0.02, 4.21, 38.11], [1.11, 2.81, 37.6], [4.32, 4.21, 37.56], [2.35, 4.21, 37.14], [0.71, 2.82, 35.8], [1.87, 4.21, 35.29], [4.95, 2.82, 35.24], [3.02, 2.82, 34.75], [1.36, 4.21, 33.46], [2.51, 2.82, 32.93], [5.6, 4.21, 32.93], [3.67, 4.21, 32.4], [2.01, 2.82, 31.12], [3.16, 4.21, 30.56], [0.06, 2.83, 30.63], [4.31, 2.83, 30.03], [2.65, 4.17, 28.74], [3.88, 2.76, 28.2], [0.69, 4.21, 28.33], [5.0, 4.21, 27.7], [0.02, 7.0, 38.11], [1.11, 5.6, 37.6], [4.32, 7.0, 37.56], [2.35, 7.0, 37.14], [0.71, 5.6, 35.8], [1.87, 7.0, 35.29], [4.95, 5.6, 35.24], [3.02, 5.61, 34.75], [1.36, 7.0, 33.46], [2.51, 5.61, 32.93], [5.6, 7.0, 32.93], [3.67, 7.0, 32.39], [2.0, 5.6, 31.12], [3.15, 7.0, 30.55], [0.05, 5.6, 30.61], [4.3, 5.61, 30.02], [2.64, 7.01, 28.72], [3.82, 5.59, 28.22], [0.68, 7.01, 28.3], [4.99, 6.98, 27.73], [0.02, 9.78, 38.11], [1.11, 8.39, 37.6], [4.32, 9.79, 37.56], [2.35, 9.79, 37.14], [0.71, 8.39, 35.8], [1.87, 9.79, 35.29], [4.95, 8.39, 35.24], [3.02, 8.39, 34.75], [1.36, 9.79, 33.46], [2.51, 8.39, 32.93], [5.6, 9.79, 32.93], [3.67, 9.79, 32.4], [2.0, 8.4, 31.12], [3.16, 9.78, 30.56], [0.05, 8.39, 30.61], [4.3, 8.39, 30.01], [2.66, 9.81, 28.73], [3.86, 8.42, 28.18], [0.7, 9.8, 28.32], [5.01, 9.82, 27.78], [0.02, 12.57, 38.11], [1.11, 11.18, 37.6], [4.32, 12.58, 37.56], [2.35, 12.57, 37.14], [0.71, 11.18, 35.8], [1.87, 12.58, 35.29], [4.95, 11.18, 35.24], [3.02, 11.18, 34.75], [1.36, 12.58, 33.46], [2.51, 11.18, 32.93], [5.6, 12.58, 32.93], [3.67, 12.57, 32.42], [2.01, 11.18, 31.12], [3.17, 12.57, 30.6], [0.06, 11.18, 30.63], [4.31, 11.18, 30.04], [2.68, 12.6, 28.79], [3.86, 11.22, 28.23], [0.73, 12.58, 28.37], [5.05, 12.59, 27.74], [0.02, 1.42, 38.11], [1.11, 0.02, 37.6], [4.32, 1.42, 37.56], [2.35, 1.42, 37.14], [0.71, 0.03, 35.8], [1.87, 1.42, 35.29], [4.95, 0.03, 35.24], [3.02, 0.03, 34.75], [1.36, 1.42, 33.46], [2.51, 0.03, 32.93], [5.6, 1.42, 32.93], [3.67, 1.43, 32.42], [2.02, 0.03, 31.13], [3.17, 1.43, 30.59], [0.08, 0.03, 30.66], [4.33, 0.03, 30.11], [2.7, 1.4, 28.78], [3.93, 0.03, 28.3], [0.75, 1.42, 28.36], [5.07, 1.39, 27.84]], "relaxed_positions_A": [[0.05, 5.23, 6.69], [6.13, 1.75, 6.69], [4.07, 1.74, 7.93], [2.11, 5.23, 7.93], [0.93, 1.75, 7.76], [5.25, 5.23, 7.76], [4.33, 4.06, 7.7], [1.85, 2.92, 7.7], [1.85, 0.57, 7.69], [4.33, 6.4, 7.7], [0.19, 1.74, 9.05], [6.0, 5.23, 9.05], [3.03, 5.23, 10.14], [3.15, 1.74, 10.14], [0.92, 1.74, 11.31], [5.26, 5.23, 11.32], [4.03, 1.74, 11.33], [2.15, 5.23, 11.33], [1.27, 4.05, 11.32], [4.91, 2.93, 11.32], [4.91, 0.56, 11.32], [1.27, 6.41, 11.32], [3.16, 1.74, 12.52], [3.02, 5.23, 12.52], [6.11, 5.23, 13.62], [0.07, 1.74, 13.62], [4.01, 1.74, 14.81], [2.17, 5.23, 14.81], [0.94, 1.74, 14.81], [5.24, 5.23, 14.81], [4.36, 4.05, 14.81], [1.82, 2.92, 14.81], [1.82, 0.56, 14.81], [4.36, 6.41, 14.81], [0.07, 1.74, 16.0], [6.11, 5.23, 16.0], [3.02, 5.23, 17.09], [3.16, 1.74, 17.09], [0.92, 1.74, 18.28], [5.26, 5.23, 18.28], [4.03, 1.74, 18.28], [2.15, 5.23, 18.28], [1.27, 4.05, 18.28], [4.91, 2.92, 18.28], [4.91, 0.56, 18.28], [1.27, 6.41, 18.28], [3.16, 1.74, 19.47], [3.02, 5.23, 19.47], [6.11, 5.23, 20.56], [0.07, 1.74, 20.56], [4.02, 1.75, 21.73], [2.17, 5.23, 21.74], [0.96, 1.73, 21.75], [5.26, 5.23, 21.78], [4.37, 4.05, 21.78], [1.82, 2.92, 21.76], [1.86, 0.56, 21.72], [4.37, 6.41, 21.78], [0.1, 1.69, 22.95], [6.14, 5.22, 22.96], [2.94, 5.21, 24.03], [3.14, 1.82, 24.02], [0.96, 1.77, 25.24], [5.32, 5.28, 25.44], [4.06, 1.89, 25.18], [2.17, 5.3, 25.27], [1.3, 4.12, 25.45], [5.05, 2.97, 25.04], [4.82, 0.62, 25.29], [1.25, 6.46, 25.27], [3.18, 2.18, 26.35], [3.17, 5.43, 26.35], [0.05, 12.2, 6.69], [6.13, 8.72, 6.69], [4.07, 8.72, 7.93], [2.11, 12.2, 7.93], [0.93, 8.72, 7.76], [5.25, 12.2, 7.76], [4.33, 11.03, 7.7], [1.85, 9.89, 7.7], [1.85, 7.55, 7.69], [4.33, 13.37, 7.7], [0.19, 8.72, 9.05], [6.0, 12.2, 9.05], [3.03, 12.2, 10.14], [3.15, 8.71, 10.14], [0.92, 8.71, 11.31], [5.26, 12.2, 11.32], [4.03, 8.71, 11.33], [2.15, 12.2, 11.33], [1.27, 11.02, 11.32], [4.91, 9.9, 11.32], [4.91, 7.53, 11.32], [1.27, 13.38, 11.32], [3.16, 8.71, 12.52], [3.02, 12.2, 12.52], [6.11, 12.2, 13.62], [0.07, 8.71, 13.62], [4.01, 8.71, 14.81], [2.17, 12.2, 14.81], [0.94, 8.71, 14.81], [5.24, 12.2, 14.81], [4.36, 11.02, 14.81], [1.82, 9.89, 14.81], [1.82, 7.53, 14.81], [4.36, 13.38, 14.81], [0.07, 8.71, 16.0], [6.11, 12.2, 16.0], [3.02, 12.2, 17.09], [3.16, 8.71, 17.09], [0.92, 8.71, 18.28], [5.26, 12.2, 18.28], [4.03, 8.71, 18.28], [2.15, 12.2, 18.28], [1.27, 11.02, 18.28], [4.91, 9.89, 18.28], [4.91, 7.53, 18.28], [1.27, 13.38, 18.28], [3.16, 8.71, 19.47], [3.02, 12.2, 19.47], [6.11, 12.2, 20.56], [0.07, 8.71, 20.56], [4.03, 8.71, 21.73], [2.17, 12.2, 21.73], [0.96, 8.72, 21.74], [5.25, 12.22, 21.77], [4.37, 11.03, 21.79], [1.85, 9.9, 21.71], [1.84, 7.54, 21.73], [4.35, 13.39, 21.74], [0.1, 8.73, 22.94], [6.12, 12.26, 22.96], [2.95, 12.24, 24.01], [3.04, 8.71, 23.99], [0.87, 8.73, 25.23], [5.25, 12.22, 25.3], [4.0, 8.69, 25.11], [2.15, 12.11, 25.24], [1.17, 11.01, 25.17], [4.85, 9.89, 25.08], [4.92, 7.54, 25.02], [1.36, 13.35, 25.48], [3.14, 8.6, 26.34], [3.13, 11.86, 26.33], [0.02, 4.2, 38.15], [1.1, 2.8, 37.64], [4.32, 4.2, 37.6], [2.35, 4.2, 37.18], [0.71, 2.8, 35.83], [1.86, 4.2, 35.33], [4.95, 2.8, 35.28], [3.01, 2.8, 34.79], [1.36, 4.2, 33.5], [2.51, 2.81, 32.97], [5.6, 4.2, 32.97], [3.67, 4.2, 32.44], [2.01, 2.81, 31.16], [3.16, 4.2, 30.59], [0.07, 2.81, 30.66], [4.33, 2.82, 30.07], [2.66, 4.16, 28.77], [3.89, 2.75, 28.23], [0.69, 4.18, 28.36], [5.0, 4.19, 27.71], [0.02, 6.98, 38.15], [1.1, 5.59, 37.64], [4.32, 6.99, 37.6], [2.35, 6.99, 37.18], [0.71, 5.59, 35.83], [1.86, 6.99, 35.33], [4.95, 5.59, 35.28], [3.01, 5.59, 34.79], [1.36, 6.99, 33.5], [2.51, 5.59, 32.97], [5.6, 6.99, 32.97], [3.67, 6.99, 32.43], [2.0, 5.59, 31.15], [3.16, 6.99, 30.58], [0.06, 5.59, 30.64], [4.31, 5.59, 30.05], [2.65, 7.0, 28.76], [3.82, 5.57, 28.24], [0.68, 6.99, 28.34], [4.98, 6.95, 27.72], [0.02, 9.77, 38.15], [1.1, 8.38, 37.64], [4.32, 9.78, 37.6], [2.35, 9.77, 37.18], [0.71, 8.38, 35.83], [1.86, 9.77, 35.33], [4.95, 8.38, 35.28], [3.01, 8.38, 34.79], [1.36, 9.78, 33.5], [2.51, 8.38, 32.97], [5.6, 9.78, 32.97], [3.67, 9.77, 32.44], [2.0, 8.38, 31.15], [3.16, 9.77, 30.59], [0.06, 8.38, 30.64], [4.32, 8.38, 30.04], [2.67, 9.8, 28.77], [3.86, 8.4, 28.2], [0.7, 9.79, 28.35], [5.01, 9.81, 27.77], [0.02, 12.56, 38.15], [1.1, 11.17, 37.64], [4.32, 12.57, 37.6], [2.35, 12.56, 37.18], [0.71, 11.17, 35.83], [1.86, 12.56, 35.33], [4.95, 11.17, 35.28], [3.01, 11.17, 34.79], [1.36, 12.56, 33.5], [2.51, 11.17, 32.97], [5.6, 12.57, 32.97], [3.67, 12.56, 32.46], [2.01, 11.17, 31.15], [3.18, 12.56, 30.63], [0.07, 11.16, 30.65], [4.33, 11.16, 30.08], [2.7, 12.59, 28.82], [3.87, 11.2, 28.26], [0.74, 12.57, 28.4], [5.05, 12.58, 27.77], [0.02, 1.41, 38.15], [1.1, 0.01, 37.64], [4.32, 1.41, 37.6], [2.35, 1.41, 37.18], [0.71, 0.02, 35.83], [1.86, 1.41, 35.33], [4.95, 0.02, 35.28], [3.01, 0.02, 34.79], [1.36, 1.41, 33.5], [2.51, 0.02, 32.97], [5.6, 1.41, 32.97], [3.67, 1.41, 32.45], [2.02, 0.02, 31.16], [3.18, 1.42, 30.62], [0.08, 0.02, 30.68], [4.34, 0.01, 30.14], [2.71, 1.39, 28.81], [3.94, 0.02, 28.33], [0.75, 1.4, 28.38], [5.07, 1.38, 27.85]], "largest_force_eV_per_A": 0.116}, "notes_on_the_results": {"known_limit": "Against measurements of liquid metals on crystals with a gap, this method's works of separation did worse than predicting no change. They are those of ideal, clean faces, and can be many times the measured ones, above all on diamond, SiC and nitrides. "}, "run_times": ["structure search with the learned potential PET-MAD and D3 (244 atoms): 952 s on 16 vCPUs (AMD EPYC).", "r²SCAN+rVV10 potentials and edges of a bulk crystal in our DFT code (12 atoms): 5 s on 16 vCPUs (AMD EPYC).", "HSE06 band edges of a bulk crystal in our DFT code (12 atoms): 8 s on 16 vCPUs (AMD EPYC).", "r²SCAN+rVV10 relaxation of a slab in our DFT code, 3 runs (100 to 244 atoms): 59 to 2,446 s each on 16 vCPUs (AMD EPYC, Intel Xeon).", "r²SCAN+rVV10 single point of a slab in our DFT code, 3 runs (100 to 244 atoms): 71 to 593 s each on 16 vCPUs (AMD EPYC, Intel Xeon)."]}